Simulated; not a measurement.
{"title": "Ordered monolayers of R–SO₃H (R = dodecyl) on bare hexagonal La₂O₃(0001)", "method": "Plane-wave PAW DFT in VASP 6.6.1, at 0 K with no vibrations. rev-vdW-DF2 relaxed the structures, and r²SCAN+rVV10, optB88-vdW and BEEF-vdW are single points on those. The three vdW-DFs use VASP's recommended PAW datasets at 500 eV, and r²SCAN+rVV10 harder ones at 600 eV. The single points have real-space projectors, a dipole correction and on a metal a finer mesh of k-points than the relaxations. Smearing is Gaussian, of 0.15 eV on a metal and otherwise 0.03, and energies are extrapolated to none. At each density, rigid molecules with extended chains were packed from random starts, the learned potential PET-MAD-S with D3 relaxed and varied the best of those, and DFT relaxed the lowest few. The free molecule is the lowest of up to four conformers, with its chain extended. A second search on the potential began from the lowest arrangements of the heads and their protons that it had found with ethyl tails. Where a layer seemed to lie too high it had a further start, which was built from a like layer with another tail or on a like face, or came from a longer search on the potential.", "known_errors": "This kind of calculation missed our marks against measured monolayers, each of which was compared at its measured density, or else at the one with the lowest energy per molecule. For 33 layers the change of work function was off by 0.5 to 0.6 eV (69 to 87%, by the functional), mostly too negative, which is about as poor as guessing one value. Only 8 of those were measured from a clean face, and there rev-vdW-DF2 was off by 0.4 eV (56%). The tilts of 22 were off by 23° (109%), mostly too large. The thicknesses of 13 were off by 18%, and the densities of 18 by 19%, both mostly too small. The energies are unchecked. A second, harder search of 55 random layers found a packing over 0.1 eV lower for 3 of them, by up to 0.3 eV (16%). It moved their changes of work function, which depend strongly on the packing, by about 0.14 eV (12%) on average, and by up to 1.6 eV. Finer k-points moved 16 layers' energies by at most 0.02 eV (0.3% on average). The layer is a perfect crystal with at most three molecules in its cell, on a flat face. So small a cell can space the heads unevenly, which overstates a layer's crowding. A real layer has disordered chains, domains and pinholes, and may rebuild the face, as thiolates do on Cu, Ag and Au by binding adatoms. The search started from the stated form of the head, with acidic protons free to move, so another form may be lower. No barrier to forming the layer, or to its falling apart, was calculated. The energies leave out the entropy that a gas loses on binding, and any solvent, so they don't by themselves say which density forms. ", "face": {"name": "bare hexagonal La₂O₃(0001)", "made": "The slab was cut from the bulk crystal, with 2 layers of five planes, of which the lowest is held. Its back is bare and relaxed. It keeps the lattice constants of r²SCAN+rVV10, and was relaxed again in each layer's own cell."}, "molecule": {"formula": "C₁₂H₂₆O₃S", "smiles": "OS(=O)(=O)CCCCCCCCCCCC", "R": "dodecyl"}, "equation": "R–SO₃H → RSO₃* + H*", "notation": "* marks what is on the face, and a negative energy is downhill from the clean face and the gas. The H* is on one of the face's anions. A tilt is from the face's normal, and the thickness runs from the clean face's highest atom to each molecule's highest, both other than H, and is averaged over the cell's molecules. The change of work function is that of the vacuum level over the face, against that under the slab. It leaves out band bending.", "layers": [{"molecules_per_nm²": 4.99, "area_per_molecule_Å²": 20.0, "molecules_in_the_cell": 2, "k_points": "3×3", "energy_of_the_equation_per_molecule_eV": {"rev-vdW-DF2": -2.63, "r²SCAN+rVV10": -3.07, "optB88-vdW": -3.18}, "energy_per_area_in_rev-vdW-DF2_eV_per_nm²": -13.1, "thickness_Å": 14.3, "gauche_bonds_within_the_cell's_tails": 0, "each_molecule's_bonds_to_the_face_Å": ["O–La 2.64, O–La 2.66, O–La 2.83", "O–La 2.54, O–La 2.61, O–La 2.70, O–La 2.76, O–La 2.87, O–La 3.21"], "packings_relaxed_with_the_potential": 480, "DFT's_other_packings_above_it_eV_per_molecule": [0.0, 0.0, 0.03, 0.03], "notes_on_the_results": {"doubts": ["One of the face's O has moved by 1.2 Å under the layer, and the values include that change of the face."]}}, {"molecules_per_nm²": 3.74, "area_per_molecule_Å²": 26.7, "molecules_in_the_cell": 2, "k_points": "2×3", "energy_of_the_equation_per_molecule_eV": {"rev-vdW-DF2": -3.71, "r²SCAN+rVV10": -3.98, "optB88-vdW": -4.26}, "energy_per_area_in_rev-vdW-DF2_eV_per_nm²": -13.9, "thickness_Å": 13.2, "gauche_bonds_within_the_cell's_tails": 0, "each_molecule's_bonds_to_the_face_Å": ["O–La 2.64, O–La 2.67, O–La 2.73, O–La 3.11", "O–La 2.58, O–La 2.81, O–La 2.93, O–La 3.02, O–La 3.12"], "packings_relaxed_with_the_potential": 479, "DFT's_other_packings_above_it_eV_per_molecule": [0.18, 0.28], "notes_on_the_results": {"doubts": ["One of the face's O has moved by 2.4 Å under the layer, and the values include that change of the face."]}}, {"molecules_per_nm²": 2.99, "area_per_molecule_Å²": 33.4, "molecules_in_the_cell": 2, "k_points": "2×3", "energy_of_the_equation_per_molecule_eV": {"rev-vdW-DF2": -3.46, "r²SCAN+rVV10": -3.78, "optB88-vdW": -3.99}, "energy_per_area_in_rev-vdW-DF2_eV_per_nm²": -10.4, "thickness_Å": 10.7, "gauche_bonds_within_the_cell's_tails": 0, "each_molecule's_bonds_to_the_face_Å": ["O–La 2.64, O–La 2.70, O–La 2.83", "O–La 2.63, O–La 2.76, O–La 2.91, O–La 3.12, O–La 3.12, O–La 3.14, O–La 3.26"], "packings_relaxed_with_the_potential": 445, "DFT's_other_packings_above_it_eV_per_molecule": [0.0, 0.04, 0.06], "notes_on_the_results": {"doubts": ["One of the face's O has moved by 1.1 Å under the layer, and the values include that change of the face."]}}], "between_the_densities": {"molecules_per_nm²_with_the_lowest_energy_per_molecule": {"rev-vdW-DF2": 3.74, "r²SCAN+rVV10": 3.74, "optB88-vdW": 3.74, "BEEF-vdW": 3.74}, "one_density_is_within_0.05_eV_of_the_lowest_in_every_method": true, "energy_of_each_added_molecule_eV": {"from 2.99 to 3.74 per nm²": {"rev-vdW-DF2": -4.7, "r²SCAN+rVV10": -4.8, "optB88-vdW": -5.3, "BEEF-vdW": -4.5}}, "note": "An added molecule's energy is a small difference between two layers, which magnifies their errors several times."}, "structure_of_one_layer": {"molecules_per_nm²": 3.74, "cell_Å": [[-7.857, 0.0, 0.0], [0.0, -6.805, 0.0], [0.0, 0.0, 48.0]], "atoms_Å": ["O -3.93 -2.27 1.00 held", "La -5.89 -1.14 1.60 held", "O -1.97 -3.40 3.11 held", "La -3.93 -2.27 4.59 held", "O -5.90 -1.14 5.24 held", "O -3.82 -2.33 7.02", "La -5.80 -1.23 7.72", "O 1.70 -0.97 10.31", "La -2.02 -3.31 11.46", "O -4.07 -2.06 12.22", "O -0.00 -2.27 1.00 held", "La -1.97 -1.14 1.60 held", "O -5.90 -3.40 3.11 held", "La -0.00 -2.27 4.59 held", "O -1.97 -1.14 5.24 held", "O -0.08 -2.23 7.11", "La -2.04 -1.05 7.71", "O -3.95 -0.03 8.71", "La 1.98 -3.34 10.92", "O -1.76 -1.22 10.42", "O -1.97 -5.67 1.00 held", "La -3.93 -4.54 1.60 held", "O -0.00 0.00 3.11 held", "La -1.97 -5.67 4.59 held", "O -3.93 -4.54 5.24 held", "O -1.89 -5.63 7.11", "La -4.03 -4.63 7.72", "O -5.87 -3.44 8.71", "La 0.01 -6.69 11.36", "O -3.67 -4.37 10.37", "O -5.89 -5.67 1.00 held", "La -0.00 -4.54 1.60 held", "O -3.93 0.00 3.11 held", "La -5.90 -5.67 4.59 held", "O -0.00 -4.54 5.24 held", "O -6.01 -5.73 7.02", "La 0.07 -4.45 7.70", "O -0.27 -4.58 10.39", "La -3.99 -6.75 10.90", "O 2.00 -5.44 12.14", "O 0.74 -0.53 13.84", "S 0.37 -1.93 14.14", "O 0.14 -2.63 12.81", "O -0.77 -2.07 15.03", "C 1.78 -2.73 14.89", "C 2.32 -1.96 16.10", "C 3.66 -2.55 16.56", "C 4.20 -1.90 17.83", "C 5.57 -2.47 18.23", "C 6.14 -1.87 19.51", "C 7.51 -2.43 19.88", "C 8.08 -1.87 21.18", "C 9.46 -2.44 21.53", "C 10.03 -1.90 22.85", "C 11.40 -2.48 23.18", "C 11.95 -1.99 24.52", "H 1.45 -3.74 15.14", "H 2.54 -2.82 14.10", "H 1.57 -2.01 16.92", "H 2.45 -0.90 15.83", "H 4.40 -2.44 15.74", "H 3.55 -3.64 16.72", "H 4.29 -0.81 17.69", "H 3.48 -2.05 18.66", "H 6.28 -2.31 17.39", "H 5.48 -3.57 18.35", "H 5.44 -2.05 20.35", "H 6.21 -0.77 19.40", "H 8.22 -2.23 19.05", "H 7.45 -3.54 19.95", "H 8.15 -0.77 21.10", "H 7.37 -2.08 22.01", "H 10.16 -2.21 20.71", "H 9.39 -3.54 21.58", "H 10.09 -0.80 22.80", "H 9.32 -2.13 23.67", "H 11.34 -3.58 23.19", "H 12.11 -2.21 22.37", "H 11.29 -2.29 25.35", "H 12.96 -2.40 24.72", "H 12.03 -0.89 24.54", "O -4.07 -6.37 14.00", "S -2.83 -5.57 14.02", "O -3.02 -4.12 13.95", "O -1.95 -5.98 12.86", "C -2.06 -6.01 15.56", "C -0.74 -5.31 15.89", "C -0.20 -5.87 17.22", "C 1.17 -5.30 17.59", "C 1.70 -5.85 18.91", "C 3.07 -5.30 19.30", "C 3.60 -5.86 20.61", "C 4.97 -5.29 21.01", "C 5.50 -5.85 22.32", "C 6.84 -5.25 22.75", "C 7.40 -5.87 24.03", "C 8.74 -5.26 24.44", "H -2.84 -5.77 16.31", "H -1.94 -7.10 15.51", "H -0.90 -4.23 15.96", "H -0.02 -5.52 15.09", "H -0.14 -6.97 17.15", "H -0.92 -5.64 18.03", "H 1.89 -5.54 16.78", "H 1.11 -4.20 17.65", "H 1.75 -6.96 18.85", "H 0.97 -5.62 19.72", "H 3.01 -4.19 19.36", "H 3.79 -5.52 18.49", "H 3.67 -6.96 20.55", "H 2.87 -5.64 21.42", "H 5.70 -5.49 20.20", "H 4.89 -4.18 21.08", "H 5.61 -6.95 22.23", "H 4.75 -5.68 23.12", "H 7.57 -5.37 21.93", "H 6.72 -4.16 22.89", "H 6.67 -5.76 24.84", "H 7.53 -6.96 23.87", "H 8.63 -4.18 24.66", "H 9.15 -5.75 25.34", "H 9.49 -5.36 23.64", "H -4.04 -1.73 13.14", "H 2.30 -5.67 13.04"]}, "run_times": ["rev-vdW-DF2 relaxation of a molecule in VASP, with the learned potential PET-MAD-S choosing the steps, 3 runs (42 atoms): 428 to 532 s each on 32 vCPUs (AMD EPYC, Intel Xeon).", "single points of a molecule in VASP, in rev-vdW-DF2, optB88-vdW, BEEF-vdW (42 atoms): 502 s on 32 vCPUs (AMD EPYC).", "single points of a molecule in VASP, in r²SCAN+rVV10 (42 atoms): 347 s on 32 vCPUs (AMD EPYC).", "search over packings with the learned potential PET-MAD-S and D3, 22 runs (54 to 134 atoms): 468 to 1,544 s each on 32 vCPUs (AMD EPYC, Intel Xeon).", "rev-vdW-DF2 relaxation in VASP, with the learned potential PET-MAD-S choosing the steps, 12 runs (114 to 134 atoms): 1,205 to 3,517 s each on 32 vCPUs (AMD EPYC, Intel Xeon).", "rev-vdW-DF2 relaxation in VASP, with the learned potential PET-MAD-S choosing the steps, 6 runs (30 to 50 atoms): 948 to 3,953 s each on 16 vCPUs (AMD EPYC, Intel Xeon).", "single points in VASP, in rev-vdW-DF2, optB88-vdW, BEEF-vdW, 3 runs (114 to 134 atoms): 1,268 to 1,866 s each on 32 vCPUs (AMD EPYC, Intel Xeon).", "single points in VASP, in r²SCAN+rVV10, 6 runs (30 to 134 atoms): 832 to 4,897 s each on 32 vCPUs (AMD EPYC).", "single points in VASP, in rev-vdW-DF2, with spin, 3 runs (114 to 134 atoms): 975 to 2,015 s each on 32 vCPUs (AMD EPYC, Intel Xeon).", "single points in VASP, in rev-vdW-DF2, optB88-vdW, BEEF-vdW, 3 runs (30 to 50 atoms): 1,769 to 3,701 s each on 16 vCPUs (AMD EPYC, Intel Xeon)."]}